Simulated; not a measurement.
{"series": "Grain boundaries in MoP (WC type): twins by 180° about the boundary's normal", "what_changes": "the plane", "about": "These values are gathered from the members' own records, and the series may have further members that aren't given here. A pair of members is compared in the methods that have both. The methods disagree on it if two put it in opposite orders, each by more than any stated margin, and it's otherwise too close to tell if one is within that margin. Signs are counted likewise. A percentage is null where the mean size is within the margin. Agreement between methods doesn't show that they're right.", "quantities": [{"quantity": "the boundary's energy, in J/m²"}, {"quantity": "the work of separation, in J/m²"}, {"quantity": "the excess volume, in Å³/Å²", "methods_and_checks": [{"for": ["(0001) twin boundary", "(11-21) twin boundary", "Σ7 (41-50) twin boundary"], "about": "DFT at 0 K in the DFT code, on the lowest form that a search with potentials found, but for any that was set aside. r²SCAN relaxed it, and PBEsol and RPBE are single points, scaled to their own bulk volumes. The boundary has the crystal's own composition. The parted faces keep the boundary's repeat, or a small multiple of it, with no larger reconstruction, and may keep part of the boundary. A larger repeat or a further search may find a weaker cut. Our energies of conducting compounds' boundaries have no lab check, as we found no usable measurement."}, {"for": ["(10-11) twin boundary", "(11-20) twin boundary", "(10-12) twin boundary", "(20-21) twin boundary", "(11-22) twin boundary", "Σ7 (21-30) twin boundary", "(21-31) twin boundary", "(10-13) twin boundary", "(30-31) twin boundary", "(11-23) twin boundary", "(21-32) twin boundary", "(20-23) twin boundary", "(30-32) twin boundary", "(22-41) twin boundary", "Σ13 (31-40) twin boundary", "(10-14) twin boundary", "(21-33) twin boundary", "(11-24) twin boundary", "(31-42) twin boundary", "(40-41) twin boundary", "(22-43) twin boundary", "Σ19 (32-50) twin boundary", "(21-34) twin boundary", "(32-51) twin boundary", "(31-43) twin boundary", "(30-34) twin boundary", "(41-51) twin boundary", "(32-52) twin boundary", "(40-43) twin boundary", "(41-52) twin boundary", "(31-44) twin boundary", "(33-61) twin boundary", "(41-53) twin boundary", "(42-61) twin boundary", "(33-62) twin boundary", "(32-54) twin boundary", "(41-54) twin boundary", "(42-63) twin boundary"], "about": "DFT at 0 K in the DFT code, on the lowest form that a search with potentials found, but for any that was set aside. r²SCAN relaxed it, and PBEsol and RPBE are single points, scaled to their own bulk volumes. The boundary has the crystal's own composition. The parted faces keep the boundary's repeat, with no larger reconstruction, and may keep part of the boundary. A larger repeat or a further search may find a weaker cut. Our energies of conducting compounds' boundaries have no lab check, as we found no usable measurement."}], "members": [{"member": "(0001) twin boundary", "r²SCAN": 0.0}, {"member": "(10-11) twin boundary", "r²SCAN": 0.06}, {"member": "(11-20) twin boundary", "r²SCAN": 0.46}, {"member": "(11-21) twin boundary", "r²SCAN": 0.07}, {"member": "(10-12) twin boundary", "r²SCAN": 0.08}, {"member": "(20-21) twin boundary", "r²SCAN": 0.04}, {"member": "(11-22) twin boundary", "r²SCAN": 0.08}, {"member": "Σ7 (21-30) twin boundary", "r²SCAN": 0.14}, {"member": "(21-31) twin boundary", "note": "On average its cut runs about 3 Å to one side of the boundary's plane, so one face may keep most or all of the boundary.", "r²SCAN": 0.29}, {"member": "(10-13) twin boundary", "r²SCAN": 0.39}, {"member": "(30-31) twin boundary", "r²SCAN": 0.3}, {"member": "(11-23) twin boundary", "r²SCAN": 0.34}, {"member": "(21-32) twin boundary", "note": "On average its cut runs about 2 Å to one side of the boundary's plane, so one face may keep most or all of the boundary.", "r²SCAN": 0.24}, {"member": "(20-23) twin boundary", "r²SCAN": 0.2}, {"member": "(30-32) twin boundary", "r²SCAN": 0.5}, {"member": "(22-41) twin boundary", "r²SCAN": 0.34}, {"member": "Σ13 (31-40) twin boundary", "r²SCAN": 0.14}, {"member": "(10-14) twin boundary", "note": "Few or none of the search's random starts led straight to this form, so a lower one may well exist.", "r²SCAN": 0.35}, {"member": "(21-33) twin boundary", "r²SCAN": 0.27}, {"member": "(11-24) twin boundary", "r²SCAN": 0.28}, {"member": "(31-42) twin boundary", "r²SCAN": 0.28}, {"member": "(40-41) twin boundary", "r²SCAN": 0.27}, {"member": "(22-43) twin boundary", "r²SCAN": 0.28}, {"member": "Σ19 (32-50) twin boundary", "r²SCAN": 0.05}, {"member": "(21-34) twin boundary", "r²SCAN": 0.31}, {"member": "(32-51) twin boundary", "r²SCAN": 0.3}, {"member": "(31-43) twin boundary", "r²SCAN": 0.25}, {"member": "Σ7 (41-50) twin boundary", "r²SCAN": 0.14}, {"member": "(30-34) twin boundary", "r²SCAN": 0.18}, {"member": "(41-51) twin boundary", "r²SCAN": 0.19}, {"member": "(32-52) twin boundary", "r²SCAN": 0.22}, {"member": "(40-43) twin boundary", "r²SCAN": 0.29}, {"member": "(41-52) twin boundary", "r²SCAN": 0.34}, {"member": "(31-44) twin boundary", "r²SCAN": 0.3}, {"member": "(33-61) twin boundary", "r²SCAN": 0.3}, {"member": "(41-53) twin boundary", "r²SCAN": 0.31}, {"member": "(42-61) twin boundary", "r²SCAN": 0.3}, {"member": "(33-62) twin boundary", "r²SCAN": 0.26}, {"member": "(32-54) twin boundary", "r²SCAN": 0.29}, {"member": "(41-54) twin boundary", "r²SCAN": 0.25}, {"member": "(42-63) twin boundary", "r²SCAN": 0.28}]}]}